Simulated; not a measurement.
{"series": "The slip by 1/2[1 -1 0] on (1 1 1), in the shuffle set in diamond-cubic Ge, by biaxial strain", "what_changes": "the biaxial strain", "about": "These values are gathered from the members' own records, and the series may have further members that aren't given here. A pair of members is compared in the methods that have both. The methods disagree on it if two put it in opposite orders, each by more than any stated margin, and it's otherwise too close to tell if one is within that margin. Signs are counted likewise. A percentage is null where the mean size is within the margin. Agreement between methods doesn't show that they're right.", "quantities": [{"quantity": "the highest energy on the straight path, in mJ/m²", "methods_and_checks": [{"for": ["−2% of biaxial strain", "+2% of biaxial strain"], "about": "r²SCAN relaxed a member in the DFT code, with plane waves and PAW, and any other functional is a single point on that structure, scaled to its own volume but for HSE06 and TASK. The strain lies in the fault's plane, and the crystal is free along the normal. The energy of slip hasn't been checked against measurements. The effect of strain or of carriers hasn't been checked against measurements."}, {"for": ["none"], "about": "r²SCAN relaxed a member in the DFT code, with plane waves and PAW, and any other functional is a single point on that structure, scaled to its own volume but for HSE06 and TASK. The energy of slip hasn't been checked against measurements."}], "members": [{"member": "−2% of biaxial strain", "note": "In HSE06 the DFT code warned of gap_may_close. That is a numerical caution on a cell with little or no gap, and not a finding.", "r2SCAN": 1429.0, "HSE06": 1531.0, "PBEsol": 1099.0, "LDA": 1137.0}, {"member": "none", "note": "In HSE06 the DFT code warned of gap_may_close. That is a numerical caution on a cell with little or no gap, and not a finding.", "r2SCAN": 1513.0, "HSE06": 1602.0, "PBEsol": 1204.0, "LDA": 1249.0}, {"member": "+2% of biaxial strain", "r2SCAN": 1534.0, "HSE06": 1621.0, "PBEsol": 1251.0, "LDA": 1298.0}], "agreement": {"margin": 5.0, "all methods": {"on_each_member's_sign": {"agree": 3, "disagree": 0}, "on_each_pair's_order": {"agree": 3, "disagree": 0}}, "HSE06 against r2SCAN": {"on_each_member's_sign": {"agree": 3, "disagree": 0}, "on_each_pair's_order": {"agree": 3, "disagree": 0}, "mean_difference": 92.7, "mean_absolute_difference_as_percent_of_the_mean_size": 6.2, "mean_absolute_difference_in_changes_between_members_as_percent_of_their_mean_size": 14.3}, "PBEsol against r2SCAN": {"on_each_member's_sign": {"agree": 3, "disagree": 0}, "on_each_pair's_order": {"agree": 3, "disagree": 0}, "mean_difference": -307.0, "mean_absolute_difference_as_percent_of_the_mean_size": 20.6, "mean_absolute_difference_in_changes_between_members_as_percent_of_their_mean_size": 44.8}, "LDA against r2SCAN": {"on_each_member's_sign": {"agree": 3, "disagree": 0}, "on_each_pair's_order": {"agree": 3, "disagree": 0}, "mean_difference": -264.0, "mean_absolute_difference_as_percent_of_the_mean_size": 17.7, "mean_absolute_difference_in_changes_between_members_as_percent_of_their_mean_size": 53.3}}}, {"quantity": "the highest energy on the path that relaxes sideways, in mJ/m²", "methods_and_checks": [{"for": ["−2% of biaxial strain", "+2% of biaxial strain"], "about": "r²SCAN relaxed a member in the DFT code, with plane waves and PAW, and any other functional is a single point on that structure, scaled to its own volume but for HSE06 and TASK. The strain lies in the fault's plane, and the crystal is free along the normal. The energy of slip hasn't been checked against measurements. The effect of strain or of carriers hasn't been checked against measurements."}, {"for": ["none"], "about": "r²SCAN relaxed a member in the DFT code, with plane waves and PAW, and any other functional is a single point on that structure, scaled to its own volume but for HSE06 and TASK. The energy of slip hasn't been checked against measurements."}], "members": [{"member": "−2% of biaxial strain", "note": "In HSE06 the DFT code warned of gap_may_close. That is a numerical caution on a cell with little or no gap, and not a finding.", "r2SCAN": 1354.0, "HSE06": 1457.0, "PBEsol": 1014.0, "LDA": 1046.0}, {"member": "none", "note": "In HSE06 the DFT code warned of gap_may_close. That is a numerical caution on a cell with little or no gap, and not a finding.", "r2SCAN": 1437.0, "HSE06": 1527.0, "PBEsol": 1122.0, "LDA": 1160.0}, {"member": "+2% of biaxial strain", "r2SCAN": 1470.0, "HSE06": 1568.0, "PBEsol": 1174.0, "LDA": 1216.0}], "agreement": {"margin": 5.0, "all methods": {"on_each_member's_sign": {"agree": 3, "disagree": 0}, "on_each_pair's_order": {"agree": 3, "disagree": 0}}, "HSE06 against r2SCAN": {"on_each_member's_sign": {"agree": 3, "disagree": 0}, "on_each_pair's_order": {"agree": 3, "disagree": 0}, "mean_difference": 97.0, "mean_absolute_difference_as_percent_of_the_mean_size": 6.8, "mean_absolute_difference_in_changes_between_members_as_percent_of_their_mean_size": 11.2}, "PBEsol against r2SCAN": {"on_each_member's_sign": {"agree": 3, "disagree": 0}, "on_each_pair's_order": {"agree": 3, "disagree": 0}, "mean_difference": -317.0, "mean_absolute_difference_as_percent_of_the_mean_size": 22.3, "mean_absolute_difference_in_changes_between_members_as_percent_of_their_mean_size": 37.9}, "LDA against r2SCAN": {"on_each_member's_sign": {"agree": 3, "disagree": 0}, "on_each_pair's_order": {"agree": 3, "disagree": 0}, "mean_difference": -280.0, "mean_absolute_difference_as_percent_of_the_mean_size": 19.7, "mean_absolute_difference_in_changes_between_members_as_percent_of_their_mean_size": 46.6}}}]}